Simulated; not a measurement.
{"series": "Pairs of Y on a site of Hf with a defect on a site of O in polar orthorhombic HfO2, at the charge +1", "what_changes": "the partner", "about": "These values are gathered from the members' own records, and the series may have further members that aren't given here. A pair of members is compared in the methods that have both. The methods disagree on it if two put it in opposite orders, each by more than any stated margin, and it's otherwise too close to tell if one is within that margin. Signs are counted likewise. A percentage is null where the mean size is within the margin. Agreement between methods doesn't show that they're right.", "quantities": [{"quantity": "the relaxation volume with the Fermi level tied to the conduction band's edge, in Å³", "methods_and_checks": ["Plane-wave PAW DFT, from supercells' stresses, with each method on its own lattice. Against measurements, and as a share of their mean size, HSE06 missed the volumes of 12 dopants in Si, Ge, GaAs and diamond by 20% on average, the pressure shifts of 16 levels in Si, Ge, GaAs and InP by 19%, and the traceless dipoles of 6 defects in Si and diamond by 26%, with every clear sign right. Most of those levels' shifts are largely the band's own. No other host was checked, and so no oxide or nitride."], "members": [{"member": "C on a site of O", "HSE06": 12.2, "DD-r²SCAN": 12.5, "r²SCAN": 12.9}, {"member": "F on a site of O", "HSE06": 8.8, "DD-r²SCAN": 9.1, "r²SCAN": 9.1}, {"member": "N on a site of O", "HSE06": 13.1, "DD-r²SCAN": 13.3, "r²SCAN": 13.6}, {"member": "a vacancy of O", "HSE06": 6.7, "DD-r²SCAN": 7.0, "r²SCAN": 7.1}], "agreement": {"margin": 0.7, "all methods": {"on_each_member's_sign": {"agree": 4, "disagree": 0}, "on_each_pair's_order": {"agree": 5, "disagree": 0, "too_close_to_tell": 1}}, "DD-r²SCAN against HSE06": {"on_each_member's_sign": {"agree": 4, "disagree": 0}, "on_each_pair's_order": {"agree": 6, "disagree": 0}, "mean_difference": 0.275, "mean_absolute_difference_as_percent_of_the_mean_size": 2.7, "mean_absolute_difference_in_changes_between_members_as_percent_of_their_mean_size": 1.3}, "r²SCAN against HSE06": {"on_each_member's_sign": {"agree": 4, "disagree": 0}, "on_each_pair's_order": {"agree": 5, "disagree": 0, "too_close_to_tell": 1}, "mean_difference": 0.475, "mean_absolute_difference_as_percent_of_the_mean_size": 4.7, "mean_absolute_difference_in_changes_between_members_as_percent_of_their_mean_size": 5.8}}}]}